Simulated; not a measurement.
{"property": "segregation of a dopant, solute or vacancy to a planar fault", "host": "SiC", "host_structure": "4H", "fault": "quadruple Shockley stacking fault (4,4) on (0 0 0 1)", "guest": "N on a site of C, at a charge of +1", "series": ["Guests on sites of C at the quadruple Shockley stacking fault (4,4) on (0 0 0 1) in 4H-SiC"], "definition": "A segregation energy is that of the cell with the guest at a site, less that with it at the reference, 14.2 Å from the fault's middle. A negative one means that the fault binds the guest. The fault's numbers are Zhdanov's, counted towards the Si face. The cell has a uniform background of opposite charge, and no free carriers. The record is for this charge alone, which needn't be the stable one. The fault is polar: in r²SCAN an electron's potential energy steps by −0.251 eV across it, as the height rises towards the cation face. So a positive guest lies 0.251 eV higher anywhere above the fault, until free carriers screen the step. Its energies are shifted to count from the crystal on the other side, with the repeated cell's own field taken out. Every method takes r²SCAN's step, so they agree more than they otherwise would. The perfect crystal has two unlike sites, and the reference is the lower, which is hexagonal. Far from the fault the cubic one lies 0.057 eV higher in r²SCAN, and that much of such a site's energy isn't the fault's doing.", "method": "r²SCAN in VASP 6.6.1, with plane waves and PAW, in a fixed periodic cell of 288 sites, in which the faults lie 30 Å apart and the guest 10.7 Å from its images. The learned potential PET-MAD, which knows no charge, relaxed 24 starts, with the guest or its neighbours pushed off each site. r²SCAN relaxed every atom, from each ideal site, shaken and without symmetry. It took the PAW files C, Si and N, and our own optimiser moved the atoms. Any Bader charges are critic2's, on VASP's grid, and any moments are within the PAW spheres. The plane waves had a cutoff of 500 eV, with Gaussian smearing of 0.01 eV, and energies are taken to zero width. The k-mesh was 2×2×1, shifted off Γ. Each final structure was run with and without spin, unless it had closed shells and a gap of over 0.4 eV, and the lower state kept. HSE06 and PBEsol repeated the main sites as single points on r²SCAN's structures, at 500 and 500 eV. The structures were scaled by 1.001 for PBEsol, which brings the pure host to that functional's own volume. HSE06 began from r²SCAN's spin, at the one k-point (¼, ¼, ¼) and with a coarser grid for the orbitals, and its energies add r²SCAN's change from those to its own mesh and grid. There is no spin–orbit coupling, and no vibration or temperature. Neighbours are listed out to 2.30 Å, or to 1.22 times the nearest one's distance if that is more. The clean fault's and the perfect crystal's values are from smaller cells, with their own meshes and cutoffs. VASP's warning BRMIX is harmless where it comes from starting a charged cell with neutral atoms' densities.", "known_errors": "No segregation energy has been checked against a measurement. Wider or longer cells moved ten guests' energies by 0.003 eV (3%) on average, and at most by 0.019. A search with about three times the starts, and harder shakes, changed one of 32 cases drawn at random by over 0.01 eV: an interstitial H, by 0.08. None of those guests had a lone pair. Any checks and tests that are quoted were made in another program, our DFT code, on like cells. On 33 cases in semiconductors, the two programs' segregation energies differed on average by 0.005 eV (2%) in r²SCAN and 0.004 (2%) in HSE06, and at most by 0.04 of 1.5 eV.", "segregation_energy_on_the_site_nearest_the_fault's_middle_eV": {"r2SCAN": 0.125, "HSE06": 0.125, "PBEsol": 0.124}, "agreement": "The methods agree on the sign. They span 0.001, or 1% of their mean size.", "lowest_site_near_the_fault": {"height_ang": -4.09, "segregation_energy_eV": {"r2SCAN": 0.091, "HSE06": 0.09, "PBEsol": 0.088}}, "sites": [{"height_ang": 0.95, "segregation_energy_eV": {"r2SCAN": 0.125, "HSE06": 0.125, "PBEsol": 0.124}, "r2SCAN": {"without_the_guest": {"stacking": "hexagonal", "neighbours_ang": "3 Si at 1.883, 1 Si at 1.893"}, "neighbours_ang": "3 Si at 1.908, 1 Si at 1.917", "move_off_the_site_ang": 0.0, "bader_charge_e": -2.3, "gap_on_a_mesh_that_misses_the_band_edges_eV": 2.2}}, {"height_ang": -1.58, "segregation_energy_eV": {"r2SCAN": 0.174, "HSE06": 0.176, "PBEsol": 0.173}, "r2SCAN": {"without_the_guest": {"stacking": "cubic", "neighbours_ang": "4 Si at 1.885"}, "neighbours_ang": "3 Si at 1.908, 1 Si at 1.915", "move_off_the_site_ang": 0.0, "bader_charge_e": -2.3, "gap_on_a_mesh_that_misses_the_band_edges_eV": 2.11}}, {"height_ang": 3.46, "segregation_energy_eV": {"r2SCAN": 0.162}, "r2SCAN": {"without_the_guest": {"stacking": "cubic", "neighbours_ang": "4 Si at 1.884"}, "neighbours_ang": "3 Si at 1.907, 1 Si at 1.916", "move_off_the_site_ang": 0.0, "bader_charge_e": -2.3, "gap_on_a_mesh_that_misses_the_band_edges_eV": 2.02}}, {"height_ang": -4.09, "segregation_energy_eV": {"r2SCAN": 0.091, "HSE06": 0.09, "PBEsol": 0.088}, "r2SCAN": {"without_the_guest": {"stacking": "cubic", "neighbours_ang": "3 Si at 1.883, 1 Si at 1.888"}, "neighbours_ang": "3 Si at 1.907, 1 Si at 1.917", "move_off_the_site_ang": 0.0, "bader_charge_e": -2.3, "gap_on_a_mesh_that_misses_the_band_edges_eV": 2.08}}, {"height_ang": 13.52, "segregation_energy_eV": {"r2SCAN": 0.308}, "r2SCAN": {"without_the_guest": {"stacking": "cubic", "neighbours_ang": "4 Si at 1.885"}, "neighbours_ang": "3 Si at 1.909, 1 Si at 1.914", "move_off_the_site_ang": 0.0, "bader_charge_e": -2.3, "gap_on_a_mesh_that_misses_the_band_edges_eV": 2.38}}, {"height_ang": -14.15, "role": "the reference", "stands_at_eV": 0.0, "r2SCAN": {"without_the_guest": {"stacking": "hexagonal", "neighbours_ang": "3 Si at 1.883, 1 Si at 1.892"}, "neighbours_ang": "3 Si at 1.908, 1 Si at 1.917", "move_off_the_site_ang": 0.0, "bader_charge_e": -2.3, "gap_on_a_mesh_that_misses_the_band_edges_eV": 2.5}}], "clean_fault_r2SCAN": {"energy_mJ_per_m2": -4.2, "expansion_along_the_normal_ang": -0.015, "volume_for_each_site_ang3": 10.31}, "perfect_crystal_r2SCAN": {"space_group": "P6_3mc (186)", "unstrained_cell_to_which_the_indices_refer": {"a_ang": 3.076, "b_ang": 3.076, "c_ang": 10.071, "alpha": 90.0, "beta": 90.0, "gamma": 120.0}, "bulk_modulus_at_fixed_shape_and_sites_GPa": 228, "unstrained_gap_on_its_own_denser_mesh_eV": 2.61}, "structures_r2SCAN": {"about": "The atoms are those nearest the guest, in Å from it, with z along the fault's normal.", "cell_ang": [[9.228, -5.328, 0.0], [0.0, 10.655, 0.0], [0.0, 0.0, 30.199]], "at_a_height_of_0.95_ang": ["N 0.000 0.000 0.000", "Si -1.558 -0.899 0.634", "Si 0.000 1.799 0.634", "Si 1.558 -0.899 0.634", "Si 0.000 0.000 -1.917", "C -1.525 -0.880 2.497", "C 0.000 1.762 2.498", "C 1.525 -0.880 2.498", "C 1.534 2.646 -0.001", "C 3.058 0.006 -0.001", "C -1.524 -2.651 -0.001", "C 1.524 -2.651 -0.001", "C -3.058 0.006 -0.001", "C -1.534 2.646 -0.001", "C -1.532 -0.884 -2.500", "C 0.000 1.769 -2.500", "C 1.532 -0.885 -2.500"], "at_the_reference": ["N 0.000 0.000 0.000", "Si -1.558 -0.899 0.634", "Si 1.558 -0.900 0.634", "Si 0.000 1.799 0.634", "Si 0.000 0.000 -1.917", "C -1.525 -0.881 2.497", "C 1.525 -0.881 2.497", "C 0.000 1.761 2.497", "C 1.534 2.646 -0.001", "C 3.058 0.005 0.000", "C -1.525 -2.651 0.000", "C 1.524 -2.651 0.000", "C -3.058 0.006 -0.001", "C -1.534 2.646 0.000", "C -1.532 -0.884 -2.501", "C 1.532 -0.884 -2.501", "C 0.000 1.769 -2.501"]}, "run_times": ["r²SCAN relaxation of the perfect crystal, in VASP (8 atoms): 614 s on 16 vCPUs (AMD EPYC).", "r²SCAN relaxation of a fault, with single points of it and of the perfect crystal, in VASP, 2 runs (24 to 48 atoms): 314 to 863 s each on 32 vCPUs (AMD EPYC).", "a search of a guest's sites and forms on the learned potential PET-MAD (288 atoms): 278 s on 16 vCPUs (AMD EPYC).", "r²SCAN runs of the wide cell without a guest, in VASP, 2 runs (288 atoms): 879 to 7,071 s each on 32 vCPUs (AMD EPYC).", "r²SCAN relaxation and single point of a guest at one site, in VASP, 6 runs (288 atoms): 3,118 to 6,691 s each on 32 vCPUs (AMD EPYC, Intel Xeon).", "HSE06 single points on r²SCAN's structures, in VASP, 4 runs (288 atoms): 2,588 to 3,161 s each on 32 vCPUs (AMD EPYC).", "PBEsol search for the perfect crystal's volume, in VASP (8 atoms): 41 s on 16 vCPUs (AMD EPYC).", "PBEsol single points on r²SCAN's structures, in VASP, 4 runs (288 atoms): 318 to 622 s each on 32 vCPUs (AMD EPYC, Intel Xeon)."]}